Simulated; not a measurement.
{"material": "Pm-3m PbTiO₃(110) on Cm ScAl₃N₄(010) [wurtzite (11-20)]", "family": "junctions of semiconductors and insulators", "design": {"substrate": "ScAl3N4", "film": "PbTiO3 Pm-3m", "fit": 1}, "method": "One abrupt interface between two stoichiometric slabs in vacuum, at 0 K, with the film strained to the substrate. Indices are on the axes of each space group's standard setting. Each crystal was relaxed beforehand in r²SCAN+rVV10 in VASP. The learned potential PET-MAD ranked its faces and endings, and with D3 chose the arrangement, and but for magnetic metals and some other magnets set the film's thinning and inner displacements and each slab's far face, which DFT holds as they are. r²SCAN+rVV10 in our DFT code (PAW, 480 eV, dipole correction) relaxed up to 6 Å on each side of the interface, and the same atoms of each slab alone, for up to three pairs of endings. The values are those of the pair with the highest work of separation less the cost of its two cuts, which is the potential's less what the bare slabs gain in DFT. Band edges are those of the unstrained bulk crystals in HSE06, plus any spin–orbit shift from r²SCAN in VASP, lined up by the atoms' potentials in each slab's middle, and followed to the interface along any field there.", "check_against_measurements": {"summary": "The valence offsets were compared with published measurements on 103 pairs, whatever face was measured, and the conduction offsets on 40, many of them derived from measured gaps. They were 0.91 and 0.93 eV off (root mean square). Half of the valence offsets were within 0.38 eV, but 19 missed by over 1 eV, and the worst by 3.9 eV. Sorted afterwards, those with a face that is said to be made neutral by a partly filled plane, or with a warning of a field, did no better than predicting no change, and those with a gap of over 6 eV were about 1.2 eV off. The work and the dipole are unchecked. About a fifth of the library was added after this comparison: most of its magnets, ordered alloys and semimetals, every crystal of over 24 atoms, and those with Pr, Nd or a noble gas.", "properties": {"valence offset": {"bar": "missed, with a mean error in a change of 0.92 eV, against a bar of 0.35 and 1.76 for predicting no change", "least_change_taken_as_resolved": "0.95 eV"}, "conduction offset": {"bar": "missed, with a mean error in a change of 0.70 eV, against a bar of 0.35 and 1.42 for predicting no change", "least_change_taken_as_resolved": "0.95 eV"}}}, "known_limit": "Our DFT code often warns that a k-mesh, which is shifted off Γ, lacks the crystal's symmetry. For 107 bulk crystals with that warning, the HSE06 gaps were within 0.1 eV of VASP's. Its effect on the slabs is untested.", "warnings": ["ScAl₃N₄ is a small ordered cell, which stands for a crystal whose mixed atoms are usually disordered. Its gap and band edges may differ from a random one's by a few tenths of an eV.", "Nothing tests how far the two crystals would react in time, or whether this interface could be grown. Other faces, endings or oxygen contents can give very different values."], "caution": "Some of these results are doubtful; see the notes after them.", "substrate": {"formula": "ScAl3N4", "space_group": "Cm", "lattice_lengths_A": [11.554, 3.202, 5.592], "face": "(010)", "cells_in_the_ending": 1, "outer_planes_before_relaxing": "ScAl₃N₄, ScAl₃N₄ at 1.6 Å", "on_the_relaxed_bare_face": "each element's outermost atom lies at a depth of 0.0 Å for Sc, 0.1 Å for N and 0.4 Å for Al", "hse06_gap_eV": 5.04, "r2scan_rvv10_gap_without_spin_orbit_coupling_eV": 4.23, "spin_orbit_coupling_included": false, "bare_ionisation_energy_eV": 6.02, "bare_electron_affinity_eV": 0.98}, "film": {"formula": "PbTiO3", "space_group": "Pm-3m", "lattice_lengths_A": [3.93, 3.93, 3.93], "face": "(110)", "cells_in_the_ending": 1, "outer_planes_before_relaxing": "O, PbTiO at 1.4 Å, O₂ at 2.8 Å (the cut goes through a plane of O₂, and leaves it partly filled, with O)", "on_the_relaxed_bare_face": "each element's outermost atom lies at a depth of 0.0 Å for Pb, 0.4 Å for O and 1.6 Å for Ti", "note": "The lattice lengths are the unstrained crystal's, and the bare levels the strained film's.", "hse06_gap_eV": 2.71, "r2scan_rvv10_gap_without_spin_orbit_coupling_eV": 1.91, "spin_orbit_coupling_included": true, "bare_ionisation_energy_eV": 6.43, "bare_electron_affinity_eV": 3.72}, "fit": "5 cells of PbTiO₃(110) on 2 of ScAl₃N₄(010), with [1-10] along [001], in 113.1 Å² and 367 atoms; the film is strained by +2.9% and +0.6% in the plane and −1.1% along its normal", "values": {"valence_offset_eV": -0.23, "conduction_offset_eV": -2.56, "work_of_separation_J_per_m2": 2.11, "shortest_distance_across_A": 1.75, "interface_dipole_eV": 0.17, "alignment": "staggered (type II), with the lower conduction edge in PbTiO₃ and the higher valence edge in ScAl₃N₄"}, "standard_errors": {}, "definitions": {"valence_offset_eV": "The film's valence edge less the substrate's.", "conduction_offset_eV": "The film's conduction edge less the substrate's.", "work_of_separation_J_per_m2": "The energy to part the interface into two relaxed slabs, with the film still strained.", "shortest_distance_across_A": "The shortest distance between an atom of the substrate and one of the film.", "interface_dipole_eV": "How far joining raises the film's levels against the substrate's, from where a common vacuum level puts them."}, "search": ["the learned potential PET-MAD, with D3's dispersion, relaxed 32 placings, and has a work of separation of 2.23 J/m² for this one", "ScAl₃N₄ ends, before relaxing and in one cell of its face, in ScAl₃N₄, ScAl₃N₄ at 1.6 Å", "PbTiO₃ ends, before relaxing and in one cell of its face, in O, PbTiO at 1.4 Å, O₂ at 2.8 Å (the cut goes through a plane of O₂, and leaves it partly filled, with O)", "ScAl₃N₄'s indices are on its ordered cell's axes, and its (010) is the (11-20) face of its parent wurtzite"], "other_endings": [], "bonding": "shortest distance across 1.75 Å (O–Al, the film's atom first); contacts within 1.17 times their covalent radii and 0.7 Å of both atoms' shortest: O–Al 5.3 per nm² at 1.75–1.84 Å, Ti–N 2.7 per nm² at 1.94–1.97 Å, O–Sc 1.8 per nm² at 1.99–2.28 Å, Pb–N 1.8 per nm² at 2.46–2.48 Å", "structure": {"cell_A": [[5.592, 0.0, 0.0], [0.001, 20.222, 0.0], [0.0, 0.0, 51.2]], "symbols": "Sc Al Al Al N N N N Sc Al Al Al N N N N Sc Al Al Al N N N N Sc Al Al Al N N N N Sc Al Al Al N N N N Sc Al Al Al N N N N Sc Al Al Al N N N N Sc Al Al Al N N N N Sc Al Al Al N N N N Sc Al Al Al N N N N Sc Al Al Al N N N N Sc Al Al Al N N N N Sc Al Al Al N N N N Sc Al Al Al N N N N Sc Al Al Al N N N N Sc Al Al Al N N N N Sc Al Al Al N N N N Sc Al Al Al N N N N Sc Al Al Al N N N N Sc Al Al Al N N N N Sc Al Al Al N N N N Sc Al Al Al N N N N Sc Al Al Al N N N N Sc Al Al Al N N N N O Pb Ti O O O Pb Ti O O O Pb Ti O O O Pb Ti O O O Pb Ti O O O Pb Ti O O O Pb Ti O O O Pb Ti O O O Pb Ti O O O Pb Ti O O O Pb Ti O O O Pb Ti O O O Pb Ti O O O Pb Ti O O O Pb Ti O O O Pb Ti O O O Pb Ti O O O Pb Ti O O O Pb Ti O O O Pb Ti O O O Pb Ti O O O Pb Ti O O O Pb Ti O O O Pb Ti O O O Pb Ti O O O Pb Ti O O O Pb Ti O O O Pb Ti O O O Pb Ti O O O Pb Ti O O O Pb Ti O O O Pb Ti O O O Pb Ti O O O Pb Ti O O O Pb Ti O O", "substrate_atoms": 192, "positions_from_the_learned_potential_A": [[2.72, 4.99, 6.53], [4.48, 2.71, 7.11], [3.01, 0.13, 6.98], [4.41, 7.66, 7.02], [4.64, 4.47, 6.82], [2.86, 1.93, 6.9], [4.55, 9.41, 6.61], [2.78, 6.93, 6.89], [0.03, 10.06, 8.21], [1.87, 7.6, 8.35], [5.57, 5.1, 8.31], [1.83, 2.55, 8.35], [2.0, 9.51, 8.35], [0.0, 7.06, 8.36], [1.73, 4.41, 8.23], [0.01, 2.03, 8.4], [2.77, 5.04, 9.88], [4.69, 2.62, 9.99], [2.84, 0.04, 9.95], [4.64, 7.6, 9.98], [4.78, 4.52, 9.95], [2.82, 2.01, 9.96], [4.58, 9.48, 9.88], [2.78, 7.12, 9.97], [0.0, 10.11, 11.54], [1.91, 7.68, 11.54], [0.04, 5.11, 11.54], [1.86, 2.54, 11.54], [2.0, 9.58, 11.54], [0.04, 7.07, 11.54], [1.76, 4.41, 11.54], [0.0, 2.08, 11.54], [2.8, 5.05, 13.14], [4.7, 2.63, 13.14], [2.83, 0.05, 13.14], [4.66, 7.6, 13.14], [4.79, 4.53, 13.14], [2.84, 2.01, 13.14], [4.55, 9.47, 13.14], [2.8, 7.13, 13.14], [0.0, 10.11, 14.74], [1.91, 7.68, 14.74], [0.04, 5.11, 14.74], [1.86, 2.54, 14.74], [2.0, 9.58, 14.74], [0.04, 7.07, 14.74], [1.76, 4.41, 14.74], [0.0, 2.08, 14.74], [2.8, 5.05, 16.34], [4.7, 2.63, 16.34], [2.83, 0.05, 16.34], [4.66, 7.6, 16.34], [4.79, 4.53, 16.34], [2.84, 2.01, 16.34], [4.55, 9.47, 16.34], [2.8, 7.13, 16.34], [0.0, 10.11, 17.94], [1.91, 7.68, 17.94], [0.04, 5.11, 17.94], [1.86, 2.54, 17.94], [2.0, 9.58, 17.94], [0.04, 7.07, 17.94], [1.76, 4.41, 17.94], [0.0, 2.08, 17.94], [2.81, 5.02, 19.55], [4.69, 2.59, 19.54], [2.83, 0.06, 19.51], [4.66, 7.59, 19.51], [4.79, 4.51, 19.53], [2.81, 2.04, 19.53], [4.56, 9.46, 19.53], [2.81, 7.11, 19.51], [0.03, 10.09, 21.11], [1.93, 7.63, 21.1], [0.04, 5.1, 21.09], [1.79, 2.55, 21.1], [2.01, 9.54, 21.14], [0.07, 7.05, 21.07], [1.77, 4.44, 21.2], [5.54, 2.04, 21.16], [2.8, 4.98, 22.85], [4.62, 2.63, 22.74], [2.54, 0.07, 22.64], [4.71, 7.57, 22.63], [4.8, 4.55, 22.69], [2.73, 2.08, 22.69], [4.56, 9.43, 22.7], [2.88, 7.05, 22.67], [0.0, 9.93, 24.31], [2.04, 7.63, 24.23], [0.06, 5.25, 24.18], [1.65, 2.44, 24.22], [2.06, 9.52, 24.39], [0.23, 7.15, 24.13], [1.75, 4.45, 24.69], [5.43, 2.14, 24.35], [2.72, 15.1, 6.53], [4.48, 12.82, 7.11], [3.01, 10.24, 6.98], [4.41, 17.77, 7.02], [4.64, 14.58, 6.82], [2.86, 12.04, 6.9], [4.55, 19.52, 6.61], [2.78, 17.04, 6.89], [0.03, 20.17, 8.21], [1.87, 17.71, 8.35], [5.57, 15.21, 8.31], [1.83, 12.66, 8.35], [2.01, 19.63, 8.35], [0.0, 17.17, 8.36], [1.73, 14.52, 8.23], [0.01, 12.14, 8.4], [2.77, 15.15, 9.88], [4.69, 12.73, 9.99], [2.84, 10.15, 9.95], [4.64, 17.71, 9.98], [4.78, 14.63, 9.95], [2.82, 12.12, 9.96], [4.58, 19.59, 9.88], [2.78, 17.23, 9.97], [0.0, 20.22, 11.54], [1.91, 17.79, 11.54], [0.04, 15.22, 11.54], [1.86, 12.66, 11.54], [2.0, 19.69, 11.54], [0.04, 17.18, 11.54], [1.76, 14.53, 11.54], [0.0, 12.19, 11.54], [2.8, 15.17, 13.14], [4.7, 12.74, 13.14], [2.83, 10.16, 13.14], [4.66, 17.71, 13.14], [4.79, 14.64, 13.14], [2.84, 12.12, 13.14], [4.55, 19.58, 13.14], [2.8, 17.25, 13.14], [0.0, 20.22, 14.74], [1.91, 17.79, 14.74], [0.04, 15.22, 14.74], [1.86, 12.66, 14.74], [2.0, 19.69, 14.74], [0.04, 17.18, 14.74], [1.76, 14.53, 14.74], [0.0, 12.19, 14.74], [2.8, 15.17, 16.34], [4.7, 12.74, 16.34], [2.83, 10.16, 16.34], [4.66, 17.71, 16.34], [4.79, 14.64, 16.34], [2.84, 12.12, 16.34], [4.55, 19.58, 16.34], [2.8, 17.25, 16.34], [0.0, 20.22, 17.94], [1.91, 17.79, 17.94], [0.04, 15.22, 17.94], [1.86, 12.66, 17.94], [2.0, 19.69, 17.94], [0.04, 17.18, 17.94], [1.76, 14.53, 17.94], [0.0, 12.19, 17.94], [2.79, 15.16, 19.58], [4.71, 12.74, 19.52], [2.84, 10.15, 19.53], [4.63, 17.74, 19.54], [4.79, 14.64, 19.54], [2.84, 12.12, 19.54], [4.57, 19.62, 19.59], [2.78, 17.22, 19.52], [5.51, 20.14, 21.36], [1.83, 17.79, 21.07], [0.02, 15.23, 21.15], [1.87, 12.66, 21.12], [1.89, 19.69, 20.98], [5.54, 17.2, 21.16], [1.77, 14.53, 21.25], [0.04, 12.15, 21.07], [2.78, 15.14, 22.9], [4.75, 12.64, 22.67], [2.86, 10.13, 22.7], [4.46, 17.69, 22.81], [4.76, 14.52, 22.67], [2.89, 12.06, 22.68], [4.19, 19.56, 22.88], [2.65, 17.16, 22.67], [5.08, 0.1, 24.5], [1.48, 17.88, 24.01], [5.58, 15.08, 24.24], [1.91, 12.53, 24.2], [1.2, 19.68, 23.71], [5.47, 16.92, 24.23], [1.79, 14.41, 24.7], [0.17, 11.95, 24.11], [4.54, 9.72, 44.67], [0.06, 7.63, 44.25], [3.59, 9.62, 43.03], [3.65, 7.7, 43.18], [1.96, 9.73, 42.13], [4.85, 9.74, 41.77], [3.81, 7.59, 40.39], [0.89, 9.56, 40.6], [0.73, 7.74, 40.47], [4.97, 9.73, 39.17], [2.17, 9.73, 39.17], [0.78, 7.7, 37.79], [3.57, 9.73, 37.79], [3.57, 7.71, 37.8], [2.17, 9.73, 36.42], [4.97, 9.73, 36.42], [3.57, 7.7, 35.05], [0.77, 9.73, 35.05], [0.77, 7.71, 35.05], [4.97, 9.73, 33.67], [2.17, 9.73, 33.67], [0.78, 7.7, 32.3], [3.57, 9.73, 32.3], [3.57, 7.71, 32.3], [2.46, 9.73, 30.71], [5.22, 9.72, 31.08], [3.28, 7.76, 29.56], [0.56, 9.72, 29.39], [0.85, 7.71, 29.46], [4.68, 9.78, 28.51], [1.86, 9.86, 27.68], [5.16, 7.4, 26.46], [2.73, 10.16, 26.09], [2.76, 7.01, 25.75], [4.47, 9.72, 25.94], [4.54, 13.76, 44.67], [0.06, 11.68, 44.25], [3.59, 13.66, 43.03], [3.65, 11.75, 43.18], [1.96, 13.78, 42.13], [4.85, 13.79, 41.77], [3.81, 11.63, 40.39], [0.89, 13.61, 40.6], [0.73, 11.79, 40.47], [4.97, 13.77, 39.17], [2.17, 13.78, 39.17], [0.78, 11.75, 37.79], [3.57, 13.77, 37.79], [3.57, 11.75, 37.8], [2.17, 13.77, 36.42], [4.97, 13.78, 36.42], [3.57, 11.75, 35.05], [0.77, 13.77, 35.05], [0.77, 11.75, 35.05], [4.97, 13.77, 33.67], [2.17, 13.78, 33.67], [0.78, 11.75, 32.3], [3.57, 13.77, 32.3], [3.57, 11.75, 32.3], [2.34, 13.81, 30.79], [5.12, 13.83, 31.01], [3.3, 11.61, 29.51], [0.66, 13.68, 29.49], [0.83, 11.79, 29.55], [4.89, 13.93, 28.33], [2.0, 13.82, 27.84], [5.5, 12.24, 26.53], [2.92, 14.35, 26.3], [2.7, 12.02, 25.78], [4.63, 14.18, 25.53], [4.54, 17.81, 44.67], [0.06, 15.72, 44.25], [3.59, 17.71, 43.03], [3.65, 15.79, 43.18], [1.96, 17.82, 42.13], [4.85, 17.83, 41.77], [3.81, 15.67, 40.39], [0.89, 17.65, 40.6], [0.73, 15.83, 40.47], [4.97, 17.82, 39.17], [2.17, 17.82, 39.17], [0.78, 15.79, 37.79], [3.57, 17.82, 37.79], [3.57, 15.8, 37.8], [2.17, 17.82, 36.42], [4.97, 17.82, 36.42], [3.57, 15.79, 35.05], [0.77, 17.82, 35.05], [0.77, 15.8, 35.05], [4.97, 17.82, 33.67], [2.17, 17.82, 33.67], [0.78, 15.79, 32.3], [3.57, 17.82, 32.3], [3.57, 15.8, 32.3], [2.13, 17.87, 31.0], [4.93, 17.78, 30.91], [3.42, 15.56, 29.54], [0.76, 17.81, 29.69], [0.89, 15.89, 29.49], [5.13, 17.87, 28.02], [2.28, 18.13, 28.3], [0.37, 15.99, 27.03], [3.4, 17.99, 26.9], [3.45, 16.01, 26.94], [2.22, 17.84, 25.61], [4.54, 1.63, 44.67], [0.06, 19.77, 44.25], [3.59, 1.53, 43.03], [3.65, 19.84, 43.18], [1.96, 1.64, 42.13], [4.85, 1.65, 41.77], [3.81, 19.72, 40.39], [0.89, 1.47, 40.6], [0.73, 19.88, 40.47], [4.97, 1.64, 39.17], [2.17, 1.64, 39.17], [0.78, 19.84, 37.79], [3.57, 1.64, 37.79], [3.57, 19.84, 37.8], [2.17, 1.64, 36.42], [4.97, 1.64, 36.42], [3.57, 19.84, 35.05], [0.77, 1.64, 35.05], [0.77, 19.84, 35.05], [4.97, 1.64, 33.67], [2.17, 1.64, 33.67], [0.78, 19.84, 32.3], [3.57, 1.64, 32.3], [3.57, 19.84, 32.3], [2.11, 1.54, 30.99], [4.92, 1.6, 30.93], [3.62, 19.89, 29.79], [0.71, 1.73, 29.65], [0.63, 19.78, 29.62], [5.05, 1.49, 28.12], [2.19, 1.31, 28.33], [0.75, 19.8, 27.21], [3.36, 1.49, 27.0], [3.97, 19.83, 26.44], [2.34, 1.55, 25.55], [4.54, 5.67, 44.67], [0.06, 3.59, 44.25], [3.59, 5.57, 43.03], [3.65, 3.66, 43.18], [1.96, 5.69, 42.13], [4.85, 5.7, 41.77], [3.81, 3.54, 40.39], [0.89, 5.52, 40.6], [0.73, 3.7, 40.47], [4.97, 5.68, 39.17], [2.17, 5.69, 39.17], [0.78, 3.66, 37.79], [3.57, 5.68, 37.79], [3.57, 3.66, 37.8], [2.17, 5.68, 36.42], [4.97, 5.69, 36.42], [3.57, 3.66, 35.05], [0.77, 5.68, 35.05], [0.77, 3.66, 35.05], [4.97, 5.68, 33.67], [2.17, 5.69, 33.67], [0.78, 3.66, 32.3], [3.57, 5.68, 32.3], [3.57, 3.66, 32.3], [2.36, 5.71, 30.77], [5.14, 5.69, 31.02], [3.39, 3.94, 29.46], [0.62, 5.77, 29.43], [0.79, 3.57, 29.6], [4.8, 5.59, 28.37], [1.91, 5.45, 27.87], [0.19, 3.44, 26.75], [2.79, 5.13, 26.22], [3.44, 3.4, 27.01], [4.6, 5.15, 25.59]], "relaxed_positions_A": [[2.72, 4.99, 6.53], [4.48, 2.71, 7.11], [3.01, 0.13, 6.98], [4.41, 7.66, 7.02], [4.64, 4.47, 6.82], [2.86, 1.93, 6.9], [4.55, 9.41, 6.61], [2.78, 6.93, 6.89], [0.03, 10.06, 8.21], [1.87, 7.6, 8.35], [5.57, 5.1, 8.31], [1.83, 2.55, 8.35], [2.0, 9.51, 8.35], [0.0, 7.06, 8.36], [1.73, 4.41, 8.23], [0.01, 2.03, 8.4], [2.77, 5.04, 9.88], [4.69, 2.62, 9.99], [2.84, 0.04, 9.95], [4.64, 7.6, 9.98], [4.78, 4.52, 9.95], [2.82, 2.01, 9.96], [4.58, 9.48, 9.88], [2.78, 7.12, 9.97], [0.0, 10.11, 11.54], [1.91, 7.68, 11.54], [0.04, 5.11, 11.54], [1.86, 2.54, 11.54], [2.0, 9.58, 11.54], [0.04, 7.07, 11.54], [1.76, 4.41, 11.54], [0.0, 2.08, 11.54], [2.8, 5.05, 13.14], [4.7, 2.63, 13.14], [2.83, 0.05, 13.14], [4.66, 7.6, 13.14], [4.79, 4.53, 13.14], [2.84, 2.01, 13.14], [4.55, 9.47, 13.14], [2.8, 7.13, 13.14], [0.0, 10.11, 14.74], [1.91, 7.68, 14.74], [0.04, 5.11, 14.74], [1.86, 2.54, 14.74], [2.0, 9.58, 14.74], [0.04, 7.07, 14.74], [1.76, 4.41, 14.74], [0.0, 2.08, 14.74], [2.8, 5.05, 16.34], [4.7, 2.63, 16.34], [2.83, 0.05, 16.34], [4.66, 7.6, 16.34], [4.79, 4.53, 16.34], [2.84, 2.01, 16.34], [4.55, 9.47, 16.34], [2.8, 7.13, 16.34], [0.0, 10.11, 17.94], [1.91, 7.68, 17.94], [0.04, 5.11, 17.94], [1.86, 2.54, 17.94], [2.0, 9.58, 17.94], [0.04, 7.07, 17.94], [1.76, 4.41, 17.94], [0.0, 2.08, 17.94], [2.8, 5.01, 19.56], [4.69, 2.59, 19.55], [2.82, 0.07, 19.52], [4.66, 7.59, 19.51], [4.8, 4.51, 19.53], [2.81, 2.05, 19.54], [4.56, 9.46, 19.54], [2.81, 7.1, 19.52], [0.02, 10.08, 21.12], [1.93, 7.62, 21.11], [0.04, 5.11, 21.1], [1.78, 2.55, 21.11], [2.0, 9.53, 21.15], [0.07, 7.05, 21.07], [1.77, 4.44, 21.22], [5.53, 2.04, 21.16], [2.8, 4.96, 22.88], [4.61, 2.62, 22.75], [2.53, 0.07, 22.65], [4.7, 7.56, 22.64], [4.79, 4.55, 22.7], [2.71, 2.08, 22.71], [4.54, 9.42, 22.71], [2.88, 7.04, 22.68], [-0.01, 9.91, 24.33], [2.03, 7.62, 24.24], [0.06, 5.25, 24.2], [1.63, 2.43, 24.24], [2.06, 9.51, 24.4], [0.22, 7.14, 24.14], [1.74, 4.43, 24.72], [5.41, 2.11, 24.34], [2.72, 15.1, 6.53], [4.48, 12.82, 7.11], [3.01, 10.24, 6.98], [4.41, 17.77, 7.02], [4.64, 14.58, 6.82], [2.86, 12.04, 6.9], [4.55, 19.52, 6.61], [2.78, 17.04, 6.89], [0.03, 20.17, 8.21], [1.87, 17.71, 8.35], [5.57, 15.21, 8.31], [1.83, 12.66, 8.35], [2.01, 19.63, 8.35], [0.0, 17.17, 8.36], [1.73, 14.52, 8.23], [0.01, 12.14, 8.4], [2.77, 15.15, 9.88], [4.69, 12.73, 9.99], [2.84, 10.15, 9.95], [4.64, 17.71, 9.98], [4.78, 14.63, 9.95], [2.82, 12.12, 9.96], [4.58, 19.59, 9.88], [2.78, 17.23, 9.97], [0.0, 20.22, 11.54], [1.91, 17.79, 11.54], [0.04, 15.22, 11.54], [1.86, 12.66, 11.54], [2.0, 19.69, 11.54], [0.04, 17.18, 11.54], [1.76, 14.53, 11.54], [0.0, 12.19, 11.54], [2.8, 15.17, 13.14], [4.7, 12.74, 13.14], [2.83, 10.16, 13.14], [4.66, 17.71, 13.14], [4.79, 14.64, 13.14], [2.84, 12.12, 13.14], [4.55, 19.58, 13.14], [2.8, 17.25, 13.14], [0.0, 20.22, 14.74], [1.91, 17.79, 14.74], [0.04, 15.22, 14.74], [1.86, 12.66, 14.74], [2.0, 19.69, 14.74], [0.04, 17.18, 14.74], [1.76, 14.53, 14.74], [0.0, 12.19, 14.74], [2.8, 15.17, 16.34], [4.7, 12.74, 16.34], [2.83, 10.16, 16.34], [4.66, 17.71, 16.34], [4.79, 14.64, 16.34], [2.84, 12.12, 16.34], [4.55, 19.58, 16.34], [2.8, 17.25, 16.34], [0.0, 20.22, 17.94], [1.91, 17.79, 17.94], [0.04, 15.22, 17.94], [1.86, 12.66, 17.94], [2.0, 19.69, 17.94], [0.04, 17.18, 17.94], [1.76, 14.53, 17.94], [0.0, 12.19, 17.94], [2.78, 15.15, 19.59], [4.71, 12.74, 19.52], [2.84, 10.16, 19.54], [4.63, 17.74, 19.54], [4.79, 14.64, 19.54], [2.84, 12.12, 19.54], [4.56, 19.62, 19.59], [2.78, 17.22, 19.52], [5.51, 20.14, 21.36], [1.83, 17.8, 21.08], [0.02, 15.24, 21.15], [1.87, 12.66, 21.12], [1.9, 19.7, 20.98], [5.54, 17.21, 21.16], [1.77, 14.53, 21.26], [0.04, 12.14, 21.07], [2.78, 15.14, 22.92], [4.75, 12.64, 22.68], [2.85, 10.13, 22.71], [4.47, 17.69, 22.8], [4.76, 14.52, 22.68], [2.89, 12.07, 22.69], [4.18, 19.56, 22.86], [2.65, 17.15, 22.68], [5.08, 0.06, 24.5], [1.49, 17.88, 24.03], [5.56, 15.08, 24.25], [1.9, 12.53, 24.21], [1.21, 19.67, 23.74], [5.47, 16.93, 24.24], [1.78, 14.4, 24.71], [0.17, 11.92, 24.1], [4.53, 9.72, 44.68], [0.05, 7.63, 44.26], [3.59, 9.62, 43.05], [3.65, 7.71, 43.19], [1.96, 9.73, 42.14], [4.85, 9.75, 41.79], [3.81, 7.59, 40.41], [0.89, 9.56, 40.62], [0.73, 7.74, 40.49], [4.97, 9.73, 39.18], [2.17, 9.74, 39.18], [0.78, 7.71, 37.81], [3.57, 9.73, 37.81], [3.56, 7.71, 37.81], [2.17, 9.73, 36.44], [4.97, 9.74, 36.44], [3.57, 7.71, 35.06], [0.77, 9.73, 35.06], [0.77, 7.71, 35.06], [4.97, 9.73, 33.69], [2.17, 9.74, 33.69], [0.78, 7.71, 32.32], [3.57, 9.73, 32.32], [3.56, 7.71, 32.32], [2.46, 9.74, 30.74], [5.23, 9.73, 31.11], [3.3, 7.8, 29.56], [0.55, 9.74, 29.42], [0.85, 7.71, 29.49], [4.67, 9.77, 28.55], [1.83, 9.83, 27.68], [5.14, 7.4, 26.49], [2.71, 10.15, 26.11], [2.75, 6.99, 25.76], [4.46, 9.73, 25.97], [4.53, 13.76, 44.68], [0.05, 11.68, 44.26], [3.59, 13.66, 43.05], [3.65, 11.75, 43.19], [1.96, 13.78, 42.14], [4.85, 13.79, 41.79], [3.81, 11.63, 40.41], [0.89, 13.61, 40.62], [0.73, 11.79, 40.49], [4.97, 13.78, 39.18], [2.17, 13.78, 39.18], [0.78, 11.75, 37.81], [3.57, 13.78, 37.81], [3.56, 11.75, 37.81], [2.17, 13.78, 36.44], [4.97, 13.78, 36.44], [3.57, 11.75, 35.06], [0.77, 13.78, 35.06], [0.77, 11.75, 35.06], [4.97, 13.78, 33.69], [2.17, 13.78, 33.69], [0.78, 11.75, 32.32], [3.57, 13.78, 32.32], [3.56, 11.75, 32.32], [2.36, 13.8, 30.81], [5.14, 13.82, 31.04], [3.3, 11.67, 29.53], [0.66, 13.7, 29.53], [0.84, 11.78, 29.57], [4.92, 13.94, 28.34], [2.02, 13.8, 27.86], [5.47, 12.22, 26.55], [2.91, 14.35, 26.31], [2.68, 12.0, 25.78], [4.61, 14.18, 25.53], [4.53, 17.81, 44.68], [0.05, 15.72, 44.26], [3.59, 17.71, 43.05], [3.65, 15.8, 43.19], [1.96, 17.82, 42.14], [4.85, 17.84, 41.79], [3.81, 15.68, 40.41], [0.89, 17.65, 40.62], [0.73, 15.83, 40.49], [4.97, 17.82, 39.18], [2.17, 17.82, 39.18], [0.78, 15.8, 37.81], [3.57, 17.82, 37.81], [3.57, 15.8, 37.81], [2.17, 17.82, 36.44], [4.97, 17.82, 36.44], [3.57, 15.8, 35.06], [0.77, 17.82, 35.06], [0.77, 15.8, 35.06], [4.97, 17.82, 33.69], [2.17, 17.82, 33.69], [0.78, 15.8, 32.32], [3.57, 17.82, 32.32], [3.57, 15.8, 32.32], [2.15, 17.86, 31.0], [4.95, 17.77, 30.94], [3.41, 15.62, 29.57], [0.75, 17.83, 29.69], [0.92, 15.87, 29.52], [5.15, 17.87, 28.05], [2.31, 18.13, 28.31], [0.38, 15.96, 27.05], [3.42, 17.97, 26.91], [3.47, 16.0, 26.98], [2.25, 17.8, 25.62], [4.53, 1.63, 44.68], [0.05, 19.77, 44.26], [3.59, 1.53, 43.05], [3.65, 19.84, 43.19], [1.96, 1.65, 42.14], [4.85, 1.66, 41.79], [3.81, 19.72, 40.41], [0.89, 1.47, 40.62], [0.73, 19.88, 40.49], [4.97, 1.64, 39.18], [2.17, 1.65, 39.18], [0.78, 19.84, 37.81], [3.57, 1.64, 37.81], [3.57, 19.84, 37.81], [2.17, 1.64, 36.44], [4.97, 1.65, 36.44], [3.57, 19.84, 35.06], [0.77, 1.64, 35.06], [0.77, 19.84, 35.06], [4.97, 1.64, 33.69], [2.17, 1.65, 33.69], [0.78, 19.84, 32.32], [3.57, 1.64, 32.32], [3.57, 19.84, 32.32], [2.14, 1.53, 31.0], [4.94, 1.59, 30.96], [3.57, 19.89, 29.79], [0.71, 1.72, 29.66], [0.67, 19.77, 29.66], [5.08, 1.48, 28.13], [2.21, 1.29, 28.34], [0.78, 19.8, 27.18], [3.38, 1.5, 26.99], [4.0, 19.82, 26.45], [2.33, 1.55, 25.58], [4.53, 5.68, 44.68], [0.05, 3.59, 44.26], [3.59, 5.57, 43.05], [3.65, 3.66, 43.19], [1.96, 5.69, 42.14], [4.85, 5.7, 41.79], [3.81, 3.54, 40.41], [0.89, 5.52, 40.62], [0.73, 3.7, 40.49], [4.97, 5.69, 39.18], [2.17, 5.69, 39.18], [0.78, 3.66, 37.81], [3.57, 5.69, 37.81], [3.56, 3.66, 37.81], [2.17, 5.69, 36.44], [4.97, 5.69, 36.44], [3.57, 3.66, 35.06], [0.77, 5.69, 35.06], [0.77, 3.66, 35.06], [4.97, 5.69, 33.69], [2.17, 5.69, 33.69], [0.78, 3.66, 32.32], [3.57, 5.69, 32.32], [3.56, 3.66, 32.32], [2.35, 5.7, 30.81], [5.14, 5.69, 31.04], [3.4, 3.94, 29.49], [0.64, 5.8, 29.46], [0.81, 3.55, 29.61], [4.84, 5.57, 28.38], [1.94, 5.46, 27.91], [0.22, 3.49, 26.85], [2.8, 5.12, 26.24], [3.44, 3.39, 27.03], [4.59, 5.14, 25.6]], "largest_force_eV_per_A": 0.02}, "notes_on_the_results": {"warnings": ["PbTiO₃'s bare levels, and so the dipole, are those of its partly filled plane, and may be far from a real surface's. So may the line-up, where the crystals hardly bond.", "The joined cell has rearranged, moving an atom of O in PbTiO₃ by 2.7 Å, and another search could end elsewhere.", "The crystals have begun to react or mix, and the values include that. These atoms have lost at least half of their shortest bonds to their own crystal, and are bonded to the other: 1 O of PbTiO₃ (from Ti to Al).", "Alone, the slab of PbTiO₃ has rearranged, moving an atom of O by 2.8 Å, much as in the joined cell. Its bare levels are that slab's, and the work is measured against it."]}, "run_times": ["structure search with the learned potential PET-MAD and D3 (367 atoms): 1,394 s on 16 vCPUs (Intel Xeon).", "r²SCAN+rVV10 potentials and edges of a bulk crystal in our DFT code, 2 runs (5 to 8 atoms): 4 to 7 s each on 16 vCPUs (AMD EPYC).", "HSE06 band edges of a bulk crystal in our DFT code, 2 runs (5 to 8 atoms): 5 to 8 s each on 16 vCPUs (AMD EPYC).", "r²SCAN+rVV10 relaxation of a slab in our DFT code (367 atoms): 855 s on 60 vCPUs (AMD EPYC).", "r²SCAN+rVV10 single point of a slab in our DFT code (367 atoms): 307 s on 60 vCPUs (AMD EPYC).", "r²SCAN+rVV10 relaxation of a slab in our DFT code, 2 runs (175 to 192 atoms): 162 to 647 s each on 16 vCPUs (AMD EPYC).", "r²SCAN+rVV10 single point of a slab in our DFT code, 2 runs (175 to 192 atoms): 85 to 209 s each on 16 vCPUs (AMD EPYC)."]}